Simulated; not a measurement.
{"series": "Wet etching by OH⁻ with N(CH₃)₄⁺, with 3 further water molecules: Si(OH)₃ bound to a bridging C", "what_changes": "the group that leaves", "about": "These values are gathered from the members' own records, and the series may have further members that aren't given here. A pair of members is compared in the methods that have both. The methods disagree on it if two put it in opposite orders, each by more than any stated margin, and it's otherwise too close to tell if one is within that margin. Signs are counted likewise. A percentage is null where the mean size is within the margin. Agreement between methods doesn't show that they're right.", "quantities": [{"quantity": "the free-energy barrier at 25 °C, in kJ/mol, as the largest rise from the separate reactants, their complex or an intermediate", "methods_and_checks": ["Each cluster is a free molecule, whose name gives the bond that breaks after a dash, or as atoms 1 and 2 of its SMILES, and one step's rate isn't a film's etch rate. The functionals' values are def2-TZVPD single points by PySCF 2.15.1, in SMD water unless another continuum is named, on B3LYP-D4's structures, which a learned potential proposed, and with B3LYP-D4's vibrations. Any CCSD(T) is Psi4 1.11's DLPNO, with MP2's correction to the basis limit and ωB97M-V's solvation. The separate reactants are the cluster alone, and the etchant with its waters, each at 1 mol/L but for water, which is pure. Every method's barrier is along the path whose top is the lowest found by ωB97M-V, though it may start from a minimum beside that path, and every method's highest free energy is on that same path, which needn't be the lowest by the other methods. These calculations missed their check against measurements. ωB97M-V's barriers are 13 kJ/mol (17%) off on average for molecules in water, and order 49 of 53 clearly different pairs rightly, but its differences are about as far off as the measured ones are large. Against films' etch rates it's 27 kJ/mol (30%) off for Si, Ge and their compounds, and 44 (54%) too low for metals' oxides. It orders only 24 of 35 clear pairs of films rightly, and wrongly makes nitride faster than silica in dilute HF, and Ge slower than Si in H₂O₂.", "Water's own path also runs in such a bath, so a barrier above water's doesn't mean that this etchant slows the step.", "The etchant's parts start together, and the cost of bringing them together from a dilute bath is left out."], "members": [{"member": "Si(OH)₃–CH₃", "note": "Associative. Its zero leaves out the coming together of C₄H₁₂N⁺ and OH⁻ from a dilute bath, whose free energy is +6 kJ/mol by ωB97M-V at 1 mol/L, from three waters round each. Its record lists a doubt.", "ωB97M-V": 125.2, "PBE0-D3(BJ)": 131.0, "r²SCAN-D4": 131.4, "LC-ωPBE-D3(BJ)": 138.1, "ωB97M-V in C-PCM": 121.9}, {"member": "Si(OH)₃–CH₂SiH₃", "note": "Associative. Its zero leaves out the coming together of C₄H₁₂N⁺ and OH⁻ from a dilute bath, whose free energy is +6 kJ/mol by ωB97M-V at 1 mol/L, from three waters round each.", "ωB97M-V": 104.4, "PBE0-D3(BJ)": 109.1, "r²SCAN-D4": 109.2, "LC-ωPBE-D3(BJ)": 116.5, "ωB97M-V in C-PCM": 102.0}], "agreement": {"margin": 4.0, "all methods": {"on_each_member's_sign": {"agree": 2, "disagree": 0}, "on_each_pair's_order": {"agree": 1, "disagree": 0}}, "PBE0-D3(BJ) against ωB97M-V": {"on_each_member's_sign": {"agree": 2, "disagree": 0}, "on_each_pair's_order": {"agree": 1, "disagree": 0}, "mean_difference": 5.25, "mean_absolute_difference_as_percent_of_the_mean_size": 4.6, "mean_absolute_difference_in_changes_between_members_as_percent_of_their_mean_size": 5.3}, "r²SCAN-D4 against ωB97M-V": {"on_each_member's_sign": {"agree": 2, "disagree": 0}, "on_each_pair's_order": {"agree": 1, "disagree": 0}, "mean_difference": 5.5, "mean_absolute_difference_as_percent_of_the_mean_size": 4.8, "mean_absolute_difference_in_changes_between_members_as_percent_of_their_mean_size": 6.7}, "LC-ωPBE-D3(BJ) against ωB97M-V": {"on_each_member's_sign": {"agree": 2, "disagree": 0}, "on_each_pair's_order": {"agree": 1, "disagree": 0}, "mean_difference": 12.5, "mean_absolute_difference_as_percent_of_the_mean_size": 10.9, "mean_absolute_difference_in_changes_between_members_as_percent_of_their_mean_size": 3.8}, "ωB97M-V in C-PCM against ωB97M-V": {"on_each_member's_sign": {"agree": 2, "disagree": 0}, "on_each_pair's_order": {"agree": 1, "disagree": 0}, "mean_difference": -2.85, "mean_absolute_difference_as_percent_of_the_mean_size": 2.5, "mean_absolute_difference_in_changes_between_members_as_percent_of_their_mean_size": 4.3}}}, {"quantity": "the path's highest free energy above the separate reactants at 25 °C, in kJ/mol", "methods_and_checks": ["Each cluster is a free molecule, whose name gives the bond that breaks after a dash, or as atoms 1 and 2 of its SMILES, and one step's rate isn't a film's etch rate. The functionals' values are def2-TZVPD single points by PySCF 2.15.1, in SMD water unless another continuum is named, on B3LYP-D4's structures, which a learned potential proposed, and with B3LYP-D4's vibrations. Any CCSD(T) is Psi4 1.11's DLPNO, with MP2's correction to the basis limit and ωB97M-V's solvation. The separate reactants are the cluster alone, and the etchant with its waters, each at 1 mol/L but for water, which is pure. Every method's barrier is along the path whose top is the lowest found by ωB97M-V, though it may start from a minimum beside that path, and every method's highest free energy is on that same path, which needn't be the lowest by the other methods. These calculations missed their check against measurements. ωB97M-V's barriers are 13 kJ/mol (17%) off on average for molecules in water, and order 49 of 53 clearly different pairs rightly, but its differences are about as far off as the measured ones are large. Against films' etch rates it's 27 kJ/mol (30%) off for Si, Ge and their compounds, and 44 (54%) too low for metals' oxides. It orders only 24 of 35 clear pairs of films rightly, and wrongly makes nitride faster than silica in dilute HF, and Ge slower than Si in H₂O₂.", "Water's own path also runs in such a bath, so a barrier above water's doesn't mean that this etchant slows the step.", "The etchant's parts start together, and the cost of bringing them together from a dilute bath is left out."], "members": [{"member": "Si(OH)₃–CH₃", "ωB97M-V": 116.2, "PBE0-D3(BJ)": 120.8, "r²SCAN-D4": 117.5, "LC-ωPBE-D3(BJ)": 134.4, "ωB97M-V in C-PCM": 104.5}, {"member": "Si(OH)₃–CH₂SiH₃", "ωB97M-V": 89.1, "PBE0-D3(BJ)": 91.2, "r²SCAN-D4": 88.2, "LC-ωPBE-D3(BJ)": 105.8, "ωB97M-V in C-PCM": 80.6}], "agreement": {"margin": 4.0, "all methods": {"on_each_member's_sign": {"agree": 2, "disagree": 0}, "on_each_pair's_order": {"agree": 1, "disagree": 0}}, "PBE0-D3(BJ) against ωB97M-V": {"on_each_member's_sign": {"agree": 2, "disagree": 0}, "on_each_pair's_order": {"agree": 1, "disagree": 0}, "mean_difference": 3.35, "mean_absolute_difference_as_percent_of_the_mean_size": 3.3, "mean_absolute_difference_in_changes_between_members_as_percent_of_their_mean_size": 9.2}, "r²SCAN-D4 against ωB97M-V": {"on_each_member's_sign": {"agree": 2, "disagree": 0}, "on_each_pair's_order": {"agree": 1, "disagree": 0}, "mean_difference": 0.2, "mean_absolute_difference_as_percent_of_the_mean_size": 1.1, "mean_absolute_difference_in_changes_between_members_as_percent_of_their_mean_size": 8.1}, "LC-ωPBE-D3(BJ) against ωB97M-V": {"on_each_member's_sign": {"agree": 2, "disagree": 0}, "on_each_pair's_order": {"agree": 1, "disagree": 0}, "mean_difference": 17.5, "mean_absolute_difference_as_percent_of_the_mean_size": 17.0, "mean_absolute_difference_in_changes_between_members_as_percent_of_their_mean_size": 5.5}, "ωB97M-V in C-PCM against ωB97M-V": {"on_each_member's_sign": {"agree": 2, "disagree": 0}, "on_each_pair's_order": {"agree": 1, "disagree": 0}, "mean_difference": -10.1, "mean_absolute_difference_as_percent_of_the_mean_size": 9.8, "mean_absolute_difference_in_changes_between_members_as_percent_of_their_mean_size": 11.8}}}]}